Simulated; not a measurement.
{"material": "P6₃mc BeO(11-20) on P3₂21 SiO₂(01-11)", "family": "junctions of semiconductors and insulators", "design": {"substrate": "SiO2", "film": "BeO", "fit": 1}, "method": "One abrupt interface between two stoichiometric slabs in vacuum, at 0 K, with the film strained to the substrate. Indices are on the axes of each space group's standard setting. Each crystal was relaxed beforehand in r²SCAN+rVV10 in VASP. The learned potential PET-MAD ranked its faces and endings, and with D3 chose the arrangement, and but for magnetic metals and some other magnets set the film's thinning and inner displacements and each slab's far face, which DFT holds as they are. r²SCAN+rVV10 in our DFT code (PAW, 480 eV, dipole correction) relaxed up to 6 Å on each side of the interface, and the same atoms of each slab alone, for up to three pairs of endings. The values are those of the pair with the highest work of separation less the cost of its two cuts, which is the potential's less what the bare slabs gain in DFT. Band edges are those of the unstrained bulk crystals in HSE06, plus any spin–orbit shift from r²SCAN in VASP, lined up by the atoms' potentials in each slab's middle, and followed to the interface along any field there.", "check_against_measurements": {"summary": "The valence offsets were compared with published measurements on 103 pairs, whatever face was measured, and the conduction offsets on 40, many of them derived from measured gaps. They were 0.91 and 0.93 eV off (root mean square). Half of the valence offsets were within 0.38 eV, but 19 missed by over 1 eV, and the worst by 3.9 eV. Sorted afterwards, those with a face that is said to be made neutral by a partly filled plane, or with a warning of a field, did no better than predicting no change, and those with a gap of over 6 eV were about 1.2 eV off. The work and the dipole are unchecked. About a fifth of the library was added after this comparison: most of its magnets, ordered alloys and semimetals, every crystal of over 24 atoms, and those with Pr, Nd or a noble gas.", "properties": {"valence offset": {"bar": "missed, with a mean error in a change of 0.92 eV, against a bar of 0.35 and 1.76 for predicting no change", "least_change_taken_as_resolved": "0.95 eV"}, "conduction offset": {"bar": "missed, with a mean error in a change of 0.70 eV, against a bar of 0.35 and 1.42 for predicting no change", "least_change_taken_as_resolved": "0.95 eV"}}}, "warnings": ["Nothing tests how far the two crystals would react in time, or whether this interface could be grown. Other faces, endings or oxygen contents can give very different values."], "caution": "Some of these results are doubtful; see the notes after them.", "substrate": {"formula": "SiO2", "space_group": "P3_221", "lattice_lengths_A": [4.874, 4.874, 5.383], "face": "(01-11)", "cells_in_the_ending": 1, "outer_planes_before_relaxing": "O, SiO at 0.9 Å, SiO₂ at 1.3 Å, SiO at 1.7 Å", "on_the_relaxed_bare_face": "each element's outermost atom lies at a depth of 0.0 Å for O and 0.9 Å for Si", "hse06_gap_eV": 7.86, "r2scan_rvv10_gap_without_spin_orbit_coupling_eV": 6.59, "spin_orbit_coupling_included": false, "bare_ionisation_energy_eV": 9.23, "bare_electron_affinity_eV": 1.36}, "film": {"formula": "BeO", "space_group": "P6_3mc", "lattice_lengths_A": [2.689, 2.689, 4.366], "face": "(11-20)", "cells_in_the_ending": 1, "outer_planes_before_relaxing": "Be₂O₂, Be₂O₂ at 1.3 Å, Be₂O₂ at 2.7 Å", "on_the_relaxed_bare_face": "each element's outermost atom lies at a depth of 0.0 Å for O and 0.2 Å for Be", "note": "The lattice lengths are the unstrained crystal's, and the bare levels the strained film's.", "hse06_gap_eV": 9.59, "r2scan_rvv10_gap_without_spin_orbit_coupling_eV": 8.51, "spin_orbit_coupling_included": false, "bare_ionisation_energy_eV": 8.7, "bare_electron_affinity_eV": -0.9}, "fit": "3 cells of BeO(11-20) on 2 of SiO₂(01-11), with [1-100] along [2-1-10], in 66.7 Å² and 252 atoms; the film is strained by +4.7% and +4.4% in the plane and −1.5% along its normal", "values": {"valence_offset_eV": -0.44, "conduction_offset_eV": 1.29, "work_of_separation_J_per_m2": 0.91, "shortest_distance_across_A": 1.48, "interface_dipole_eV": -0.97, "alignment": "straddling (type I), with the lower conduction edge in SiO₂ and the higher valence edge in SiO₂"}, "standard_errors": {}, "definitions": {"valence_offset_eV": "The film's valence edge less the substrate's.", "conduction_offset_eV": "The film's conduction edge less the substrate's.", "work_of_separation_J_per_m2": "The energy to part the interface into two relaxed slabs, with the film still strained.", "shortest_distance_across_A": "The shortest distance between an atom of the substrate and one of the film.", "interface_dipole_eV": "How far joining raises the film's levels against the substrate's, from where a common vacuum level puts them."}, "search": ["the learned potential PET-MAD, with D3's dispersion, relaxed 32 placings, and has a work of separation of 0.94 J/m² for this one", "SiO₂ ends, before relaxing and in one cell of its face, in O, SiO at 0.9 Å, SiO₂ at 1.3 Å, SiO at 1.7 Å", "BeO ends, before relaxing and in one cell of its face, in Be₂O₂, Be₂O₂ at 1.3 Å, Be₂O₂ at 2.7 Å"], "other_endings": [], "bonding": "shortest distance across 1.48 Å (Be–O, the film's atom first); contacts within 1.17 times their covalent radii and 0.7 Å of both atoms' shortest: Be–O 4.5 per nm² at 1.48–1.87 Å, O–Si 3.0 per nm² at 1.65–1.68 Å", "structure": {"cell_A": [[4.874, 0.0, 0.0], [0.0, 13.681, 0.0], [0.0, 0.0, 48.0]], "symbols": "O Si O O Si O O Si O O Si O O Si O O Si O O Si O O Si O O Si O O Si O O Si O O Si O O Si O O Si O O Si O O Si O O Si O O Si O O Si O O Si O O Si O O Si O O Si O O Si O O Si O O Si O O Si O O Si O O Si O O Si O O Si O O Si O O Si O O Si O O Si O O Si O Be Be O O Be Be O O Be Be O O Be Be O O Be Be O O Be Be O O Be Be O O Be Be O O Be Be O O Be Be O O Be Be O O Be Be O O Be Be O O Be Be O O Be Be O O Be Be O O Be Be O O Be Be O O Be Be O O Be Be O O Be Be O O Be Be O O Be Be O O Be Be O O Be Be O O Be Be O O Be Be O O Be Be O O Be Be O O Be Be O O Be Be O O Be Be O O Be Be O O Be Be O O Be Be O O Be Be O O", "substrate_atoms": 108, "positions_from_the_learned_potential_A": [[3.54, 5.48, 6.83], [3.81, 0.56, 8.8], [1.81, 3.47, 7.63], [4.76, 1.62, 8.1], [2.73, 4.82, 7.95], [2.3, 0.99, 8.64], [1.65, 5.86, 8.74], [1.31, 2.27, 8.52], [3.58, 4.31, 9.3], [1.1, 2.71, 10.08], [3.59, 4.7, 10.84], [4.15, 0.84, 10.75], [4.59, 5.97, 11.12], [0.17, 2.24, 11.27], [2.18, 5.14, 11.47], [4.02, 3.39, 11.7], [1.16, 6.33, 11.69], [1.11, 1.92, 12.52], [1.11, 6.65, 13.27], [1.13, 2.18, 14.12], [4.11, 5.11, 14.27], [2.09, 3.44, 14.44], [0.17, 6.4, 14.56], [4.53, 2.52, 14.67], [1.67, 0.85, 14.84], [3.57, 3.78, 14.99], [1.11, 6.16, 15.85], [3.54, 4.04, 16.59], [1.13, 6.42, 17.44], [1.67, 2.51, 17.59], [4.53, 0.84, 17.76], [2.61, 3.8, 17.88], [4.53, 6.76, 17.99], [1.67, 5.08, 18.16], [1.13, 1.18, 18.31], [3.54, 3.55, 19.17], [1.11, 1.44, 19.91], [3.56, 3.85, 20.76], [1.65, 6.79, 20.79], [4.53, 5.11, 20.98], [0.13, 1.19, 21.18], [2.08, 4.21, 21.3], [4.11, 2.51, 21.47], [1.11, 5.48, 21.55], [0.88, 0.8, 22.56], [1.01, 5.89, 23.11], [1.13, 1.21, 24.11], [3.86, 4.33, 23.77], [2.25, 2.35, 24.06], [0.1, 5.38, 24.35], [4.65, 1.83, 24.78], [4.12, 6.71, 24.93], [3.55, 3.05, 24.7], [0.86, 4.54, 25.42], [1.11, 12.32, 6.83], [1.37, 7.4, 8.8], [4.25, 10.31, 7.63], [2.32, 8.46, 8.1], [0.29, 11.66, 7.95], [4.74, 7.83, 8.64], [4.08, 12.7, 8.74], [3.75, 9.11, 8.52], [1.14, 11.15, 9.3], [3.54, 9.55, 10.08], [1.16, 11.54, 10.84], [1.71, 7.68, 10.75], [2.15, 12.81, 11.12], [2.61, 9.08, 11.27], [4.62, 11.98, 11.47], [1.58, 10.23, 11.7], [3.6, 13.17, 11.69], [3.54, 8.76, 12.52], [3.54, 13.49, 13.27], [3.57, 9.02, 14.12], [1.67, 11.96, 14.27], [4.53, 10.28, 14.44], [2.61, 13.24, 14.56], [2.09, 9.36, 14.67], [4.11, 7.69, 14.84], [1.13, 10.62, 14.99], [3.54, 13.0, 15.85], [1.11, 10.88, 16.59], [3.57, 13.26, 17.44], [4.11, 9.35, 17.59], [2.09, 7.68, 17.76], [0.17, 10.64, 17.88], [2.09, 13.6, 17.99], [4.11, 11.92, 18.16], [3.57, 8.02, 18.31], [1.11, 10.39, 19.17], [3.54, 8.28, 19.91], [1.12, 10.67, 20.76], [4.07, 13.63, 20.69], [2.08, 11.95, 20.95], [2.6, 8.04, 21.19], [4.52, 11.06, 21.3], [1.69, 9.35, 21.49], [3.54, 12.34, 21.48], [3.47, 7.69, 22.51], [3.4, 12.8, 23.02], [3.59, 8.06, 24.09], [1.48, 11.13, 23.81], [4.65, 9.24, 24.24], [2.6, 12.22, 24.28], [2.14, 8.56, 24.59], [1.69, 13.52, 24.92], [1.16, 9.86, 24.75], [3.6, 11.43, 25.23], [0.92, 6.9, 41.0], [4.56, 9.18, 41.0], [1.03, 8.43, 41.17], [4.45, 10.71, 41.17], [3.54, 6.77, 39.98], [1.94, 9.05, 39.98], [3.53, 8.49, 39.96], [1.95, 10.77, 39.96], [1.12, 6.78, 38.58], [4.37, 9.06, 38.57], [1.1, 8.5, 38.59], [4.38, 10.77, 38.59], [3.56, 6.78, 37.28], [1.93, 9.06, 37.28], [3.54, 8.49, 37.28], [1.94, 10.77, 37.28], [1.12, 6.78, 35.96], [4.37, 9.06, 35.96], [1.1, 8.49, 35.96], [4.38, 10.77, 35.96], [3.56, 6.78, 34.63], [1.93, 9.06, 34.63], [3.54, 8.49, 34.63], [1.94, 10.77, 34.63], [1.12, 6.78, 33.31], [4.37, 9.06, 33.31], [1.1, 8.49, 33.31], [4.38, 10.77, 33.31], [3.56, 6.78, 31.98], [1.93, 9.06, 31.98], [3.54, 8.49, 31.98], [1.94, 10.77, 31.98], [1.13, 6.77, 30.67], [4.36, 9.05, 30.67], [1.1, 8.5, 30.68], [4.37, 10.77, 30.64], [3.58, 6.78, 29.34], [1.93, 9.02, 29.36], [3.55, 8.49, 29.37], [1.9, 10.76, 29.25], [1.21, 6.73, 28.0], [4.37, 9.03, 27.99], [1.1, 8.42, 28.07], [4.31, 10.81, 27.96], [3.52, 6.84, 26.74], [2.05, 8.94, 26.91], [3.5, 8.43, 26.85], [1.38, 10.26, 26.34], [0.92, 2.34, 41.0], [4.56, 4.62, 41.0], [1.03, 3.87, 41.17], [4.45, 6.15, 41.17], [3.54, 2.21, 39.98], [1.94, 4.49, 39.98], [3.53, 3.93, 39.96], [1.95, 6.21, 39.96], [1.12, 2.22, 38.58], [4.37, 4.5, 38.57], [1.1, 3.94, 38.59], [4.38, 6.21, 38.59], [3.56, 2.21, 37.28], [1.93, 4.5, 37.28], [3.54, 3.93, 37.28], [1.94, 6.21, 37.28], [1.12, 2.21, 35.96], [4.37, 4.5, 35.96], [1.1, 3.93, 35.96], [4.38, 6.21, 35.96], [3.56, 2.21, 34.63], [1.93, 4.5, 34.63], [3.54, 3.93, 34.63], [1.94, 6.21, 34.63], [1.12, 2.21, 33.31], [4.37, 4.5, 33.31], [1.1, 3.93, 33.31], [4.38, 6.21, 33.31], [3.56, 2.21, 31.98], [1.93, 4.5, 31.98], [3.54, 3.93, 31.98], [1.94, 6.21, 31.98], [1.11, 2.22, 30.67], [4.38, 4.51, 30.68], [1.11, 3.93, 30.66], [4.4, 6.21, 30.66], [3.53, 2.21, 29.4], [1.96, 4.51, 29.33], [3.56, 3.94, 29.29], [1.99, 6.2, 29.39], [1.05, 2.23, 28.01], [4.55, 4.59, 28.16], [1.12, 3.93, 28.01], [4.48, 6.18, 27.99], [3.26, 2.16, 27.01], [1.84, 4.63, 26.58], [3.29, 3.56, 26.26], [2.15, 6.15, 26.86], [0.92, 11.46, 41.0], [4.56, 0.06, 41.0], [1.03, 12.99, 41.17], [4.45, 1.59, 41.17], [3.54, 11.33, 39.98], [1.94, 13.61, 39.98], [3.53, 13.05, 39.96], [1.95, 1.65, 39.96], [1.12, 11.34, 38.58], [4.37, 13.62, 38.57], [1.1, 13.06, 38.59], [4.38, 1.65, 38.59], [3.56, 11.34, 37.28], [1.93, 13.62, 37.28], [3.54, 13.05, 37.28], [1.94, 1.65, 37.28], [1.12, 11.34, 35.96], [4.37, 13.62, 35.96], [1.1, 13.05, 35.96], [4.38, 1.65, 35.96], [3.56, 11.34, 34.63], [1.93, 13.62, 34.63], [3.54, 13.05, 34.63], [1.94, 1.65, 34.63], [1.12, 11.34, 33.31], [4.37, 13.62, 33.31], [1.1, 13.05, 33.31], [4.38, 1.65, 33.31], [3.56, 11.34, 31.98], [1.93, 13.62, 31.98], [3.54, 13.05, 31.98], [1.94, 1.65, 31.98], [1.1, 11.33, 30.64], [4.35, 13.61, 30.68], [1.09, 13.04, 30.65], [4.38, 1.66, 30.68], [3.51, 11.36, 29.32], [1.92, 13.6, 29.33], [3.52, 13.06, 29.4], [1.93, 1.65, 29.38], [0.98, 11.32, 27.99], [4.33, 13.65, 28.06], [1.04, 12.98, 27.95], [4.34, 1.68, 28.06], [3.78, 11.7, 26.68], [1.99, 0.02, 26.75], [3.43, 13.15, 26.93], [1.88, 1.56, 26.86]], "relaxed_positions_A": [[3.54, 5.48, 6.83], [3.81, 0.56, 8.8], [1.81, 3.47, 7.63], [4.76, 1.62, 8.1], [2.73, 4.82, 7.95], [2.3, 0.99, 8.64], [1.65, 5.86, 8.74], [1.31, 2.27, 8.52], [3.58, 4.31, 9.3], [1.1, 2.71, 10.08], [3.59, 4.7, 10.84], [4.15, 0.84, 10.75], [4.59, 5.97, 11.12], [0.17, 2.24, 11.27], [2.18, 5.14, 11.47], [4.02, 3.39, 11.7], [1.16, 6.33, 11.69], [1.11, 1.92, 12.52], [1.11, 6.65, 13.27], [1.13, 2.18, 14.12], [4.11, 5.11, 14.27], [2.09, 3.44, 14.44], [0.17, 6.4, 14.56], [4.53, 2.52, 14.67], [1.67, 0.85, 14.84], [3.57, 3.78, 14.99], [1.11, 6.16, 15.85], [3.54, 4.04, 16.59], [1.13, 6.42, 17.44], [1.67, 2.51, 17.59], [4.53, 0.84, 17.76], [2.61, 3.8, 17.88], [4.53, 6.76, 17.99], [1.67, 5.08, 18.16], [1.13, 1.18, 18.31], [3.54, 3.55, 19.17], [1.11, 1.44, 19.91], [3.55, 3.84, 20.76], [1.64, 6.79, 20.78], [4.51, 5.11, 21.0], [0.13, 1.19, 21.17], [2.08, 4.2, 21.31], [4.11, 2.5, 21.48], [1.1, 5.48, 21.54], [0.89, 0.8, 22.55], [1.01, 5.88, 23.11], [1.13, 1.2, 24.1], [3.86, 4.32, 23.77], [2.25, 2.33, 24.08], [0.1, 5.38, 24.34], [4.66, 1.82, 24.79], [4.11, 6.71, 24.93], [3.55, 3.04, 24.7], [0.87, 4.55, 25.42], [1.11, 12.32, 6.83], [1.37, 7.4, 8.8], [4.25, 10.31, 7.63], [2.32, 8.46, 8.1], [0.29, 11.66, 7.95], [4.74, 7.83, 8.64], [4.08, 12.7, 8.74], [3.75, 9.11, 8.52], [1.14, 11.15, 9.3], [3.54, 9.55, 10.08], [1.16, 11.54, 10.84], [1.71, 7.68, 10.75], [2.15, 12.81, 11.12], [2.61, 9.08, 11.27], [4.62, 11.98, 11.47], [1.58, 10.23, 11.7], [3.6, 13.17, 11.69], [3.54, 8.76, 12.52], [3.54, 13.49, 13.27], [3.57, 9.02, 14.12], [1.67, 11.96, 14.27], [4.53, 10.28, 14.44], [2.61, 13.24, 14.56], [2.09, 9.36, 14.67], [4.11, 7.69, 14.84], [1.13, 10.62, 14.99], [3.54, 13.0, 15.85], [1.11, 10.88, 16.59], [3.57, 13.26, 17.44], [4.11, 9.35, 17.59], [2.09, 7.68, 17.76], [0.17, 10.64, 17.88], [2.09, 13.6, 17.99], [4.11, 11.92, 18.16], [3.57, 8.02, 18.31], [1.11, 10.39, 19.17], [3.54, 8.28, 19.91], [1.12, 10.67, 20.76], [4.07, 13.63, 20.7], [2.07, 11.95, 20.96], [2.59, 8.03, 21.18], [4.52, 11.05, 21.31], [1.69, 9.34, 21.49], [3.54, 12.33, 21.48], [3.46, 7.66, 22.49], [3.4, 12.8, 23.03], [3.59, 8.05, 24.06], [1.49, 11.12, 23.79], [4.64, 9.23, 24.2], [2.6, 12.2, 24.28], [2.14, 8.53, 24.57], [1.68, 13.5, 24.92], [1.15, 9.84, 24.72], [3.6, 11.42, 25.23], [0.92, 6.91, 41.03], [4.56, 9.18, 41.03], [1.03, 8.43, 41.2], [4.44, 10.71, 41.2], [3.54, 6.77, 40.01], [1.94, 9.05, 40.01], [3.53, 8.5, 39.99], [1.95, 10.78, 39.99], [1.11, 6.78, 38.61], [4.36, 9.06, 38.6], [1.1, 8.5, 38.62], [4.38, 10.78, 38.62], [3.55, 6.78, 37.31], [1.92, 9.06, 37.31], [3.53, 8.5, 37.31], [1.94, 10.78, 37.31], [1.11, 6.78, 35.98], [4.36, 9.06, 35.98], [1.1, 8.5, 35.98], [4.38, 10.78, 35.98], [3.55, 6.78, 34.66], [1.92, 9.06, 34.66], [3.53, 8.5, 34.66], [1.94, 10.78, 34.66], [1.11, 6.78, 33.34], [4.36, 9.06, 33.34], [1.1, 8.5, 33.34], [4.38, 10.78, 33.34], [3.55, 6.78, 32.01], [1.92, 9.06, 32.01], [3.53, 8.5, 32.01], [1.94, 10.78, 32.01], [1.13, 6.78, 30.69], [4.36, 9.06, 30.69], [1.1, 8.5, 30.7], [4.36, 10.78, 30.67], [3.58, 6.78, 29.35], [1.93, 9.02, 29.38], [3.54, 8.5, 29.4], [1.9, 10.77, 29.28], [1.21, 6.73, 28.01], [4.37, 9.03, 28.0], [1.1, 8.43, 28.08], [4.31, 10.82, 27.98], [3.52, 6.85, 26.75], [2.04, 8.94, 26.9], [3.49, 8.44, 26.86], [1.35, 10.22, 26.31], [0.92, 2.35, 41.03], [4.56, 4.62, 41.03], [1.03, 3.87, 41.2], [4.44, 6.15, 41.2], [3.54, 2.21, 40.01], [1.94, 4.49, 40.01], [3.53, 3.94, 39.99], [1.95, 6.22, 39.99], [1.11, 2.22, 38.61], [4.36, 4.5, 38.6], [1.1, 3.94, 38.62], [4.38, 6.22, 38.62], [3.55, 2.22, 37.31], [1.92, 4.5, 37.31], [3.53, 3.94, 37.31], [1.94, 6.22, 37.31], [1.11, 2.22, 35.98], [4.36, 4.5, 35.98], [1.1, 3.94, 35.98], [4.38, 6.22, 35.98], [3.55, 2.22, 34.66], [1.92, 4.5, 34.66], [3.53, 3.94, 34.66], [1.94, 6.22, 34.66], [1.11, 2.22, 33.34], [4.36, 4.5, 33.34], [1.1, 3.94, 33.34], [4.38, 6.22, 33.34], [3.55, 2.22, 32.01], [1.92, 4.5, 32.01], [3.53, 3.94, 32.01], [1.94, 6.22, 32.01], [1.11, 2.22, 30.7], [4.38, 4.51, 30.7], [1.11, 3.94, 30.68], [4.4, 6.21, 30.69], [3.53, 2.22, 29.42], [1.96, 4.52, 29.34], [3.56, 3.95, 29.31], [1.98, 6.21, 29.41], [1.05, 2.23, 28.02], [4.54, 4.59, 28.15], [1.11, 3.93, 28.03], [4.48, 6.18, 28.0], [3.27, 2.16, 27.01], [1.84, 4.64, 26.59], [3.3, 3.56, 26.28], [2.14, 6.16, 26.88], [0.92, 11.47, 41.03], [4.56, 0.06, 41.03], [1.03, 12.99, 41.2], [4.44, 1.59, 41.2], [3.54, 11.33, 40.01], [1.94, 13.61, 40.01], [3.53, 13.06, 39.99], [1.95, 1.66, 39.99], [1.11, 11.34, 38.61], [4.36, 13.62, 38.6], [1.1, 13.06, 38.62], [4.38, 1.66, 38.62], [3.55, 11.34, 37.31], [1.92, 13.62, 37.31], [3.53, 13.06, 37.31], [1.94, 1.66, 37.31], [1.11, 11.34, 35.98], [4.36, 13.62, 35.98], [1.1, 13.06, 35.98], [4.38, 1.66, 35.98], [3.55, 11.34, 34.66], [1.92, 13.62, 34.66], [3.53, 13.06, 34.66], [1.94, 1.66, 34.66], [1.11, 11.34, 33.34], [4.36, 13.62, 33.34], [1.1, 13.06, 33.34], [4.38, 1.66, 33.34], [3.55, 11.34, 32.01], [1.92, 13.62, 32.01], [3.53, 13.06, 32.01], [1.94, 1.66, 32.01], [1.09, 11.34, 30.67], [4.35, 13.61, 30.71], [1.08, 13.05, 30.68], [4.38, 1.67, 30.71], [3.51, 11.36, 29.34], [1.92, 13.62, 29.36], [3.51, 13.06, 29.43], [1.92, 1.66, 29.4], [0.96, 11.35, 28.05], [4.33, 13.66, 28.08], [1.04, 13.0, 27.98], [4.34, 1.69, 28.08], [3.79, 11.7, 26.68], [1.99, 0.02, 26.76], [3.44, 13.15, 26.94], [1.89, 1.56, 26.88]], "largest_force_eV_per_A": 0.053}, "notes_on_the_results": {"warnings": ["Alone, the slab of SiO₂ has states deep in its gap, as a face that isn't fully reconstructed does. Its bare levels, the dipole and the work may therefore be far from a real surface's, and so may the line-up where the crystals hardly bond.", "In the slab of BeO, the elements' potentials have shifted from the bulk's by amounts that differ by 0.30 eV, and their mean places its edges.", "Alone, the slab of SiO₂ has rearranged, moving an atom of O by 1.9 Å. Its bare levels are that slab's, and the work is measured against it."]}, "run_times": ["structure search with the learned potential PET-MAD and D3 (252 atoms): 1,158 s on 16 vCPUs (AMD EPYC).", "r²SCAN+rVV10 potentials and edges of a bulk crystal in our DFT code, 2 runs (4 to 9 atoms): 3 to 8 s each on 16 vCPUs (AMD EPYC).", "HSE06 band edges of a bulk crystal in our DFT code, 2 runs (4 to 9 atoms): 4 to 16 s each on 16 vCPUs (AMD EPYC).", "r²SCAN+rVV10 relaxation of a slab in our DFT code, 3 runs (108 to 252 atoms): 66 to 548 s each on 16 vCPUs (AMD EPYC).", "r²SCAN+rVV10 single point of a slab in our DFT code, 3 runs (108 to 252 atoms): 50 to 135 s each on 16 vCPUs (AMD EPYC, Intel Xeon)."]}